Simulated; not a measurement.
{"series": "Core-level shifts of the host's atoms around an interstitial guest next to an interstitial H in monoclinic HfO₂", "what_changes": "the guest and the charge, and with them at times the shape or the kind of site", "about": "These values are gathered from the members' own records, and the series may have further members that aren't given here. A pair of members is compared in the methods that have both. The methods disagree on it if two put it in opposite orders, each by more than any stated margin, and it's otherwise too close to tell if one is within that margin. Signs are counted likewise. A percentage is null where the mean size is within the margin. Agreement between methods doesn't show that they're right.", "quantities": [{"quantity": "the Hf 4f shift of the defect's own Hf, or else of the one whose bonds it changes most, or if our count of bonds finds none, of the one within 5.5 Å that has the largest initial-state shift, against its own site in the perfect crystal (or, if it's on none, the mean of the sites), in eV", "methods_and_checks": ["Each is a ΔSCF shift in VASP, with a whole core hole, on r²SCAN's structure in a cell of 144 sites, and is positive for a higher binding energy. A small v is a vacancy. This method missed its lab check: r²SCAN's shifts of hosts' atoms were a mean 56% off those measured for the same bonds at surfaces, at interfaces and in films, mostly too large at charged defects and too small at neutral ones, and its shifts of guests were 89% off. That of Si–H in silicon had the wrong sign, and no metal's line was checked. In our tests on a few gas molecules, this PAW file for Hf, with its frozen core, made Hf 4f shifts from the HfO₂ molecule's line about 0.3 eV (19%) larger than all-electron ΔSCF's in PySCF."], "members": [{"member": "F_i–H_i(0)", "note": "The Hf is on or near a site of its own, 2.3 Å from the nearest part of the defect, and has 7 O at 2.05 to 2.35 Å and 1 F at 2.31 Å. A list of an atom's neighbours stops at twelve or fourteen, and may skip mere contacts, so more atoms can lie within its range of lengths.", "r²SCAN": 0.33, "HSE06": 0.35, "PBEsol": 0.3}, {"member": "H_i–H_i(0)", "note": "The Hf is on or near a site of its own, 2.0 Å from the nearest part of the defect, and has 2 H at 2.03 to 2.09 Å and 7 O at 2.07 to 2.25 Å.", "r²SCAN": 0.0, "HSE06": -0.01, "PBEsol": -0.03}, {"member": "H_i–N_i(+2)", "note": "The Hf is on or near a site of its own, 2.4 Å from the nearest part of the defect, and has 7 O at 2.02 to 2.25 Å, 1 H at 2.38 Å and 1 N at 2.45 Å.", "r²SCAN": 0.74, "HSE06": 0.78, "PBEsol": 0.68}, {"member": "H_i–N_i(0)", "note": "The Hf is on or near a site of its own, 2.2 Å from the nearest part of the defect, and has 7 O at 2.11 to 2.25 Å and 1 N at 2.20 Å.", "r²SCAN": 0.01, "HSE06": 0.02, "PBEsol": -0.01}], "agreement": {"margin": 0.1, "all methods": {"on_each_member's_sign": {"agree": 2, "disagree": 0, "too_close_to_tell": 2}, "on_each_pair's_order": {"agree": 5, "disagree": 0, "too_close_to_tell": 1}}, "HSE06 against r²SCAN": {"on_each_member's_sign": {"agree": 2, "disagree": 0, "too_close_to_tell": 2}, "on_each_pair's_order": {"agree": 5, "disagree": 0, "too_close_to_tell": 1}, "mean_difference": 0.015, "mean_absolute_difference_as_percent_of_the_mean_size": 7.4, "mean_absolute_difference_in_changes_between_members_as_percent_of_their_mean_size": 6.3}, "PBEsol against r²SCAN": {"on_each_member's_sign": {"agree": 2, "disagree": 0, "too_close_to_tell": 2}, "on_each_pair's_order": {"agree": 5, "disagree": 0, "too_close_to_tell": 1}, "mean_difference": -0.035, "mean_absolute_difference_as_percent_of_the_mean_size": 13.0, "mean_absolute_difference_in_changes_between_members_as_percent_of_their_mean_size": 4.7}}}, {"quantity": "the O 1s shift of any O that is bonded to H, or else of the defect's own O, or else of the one whose bonds it changes most, or if our count of bonds finds none, of the one within 5.5 Å that has the largest initial-state shift, against its own site in the perfect crystal (or, if it's on none, the mean of the sites), in eV", "methods_and_checks": ["Each is a ΔSCF shift in VASP, with a whole core hole, on r²SCAN's structure in a cell of 144 sites, and is positive for a higher binding energy. A small v is a vacancy. This method missed its lab check: r²SCAN's shifts of hosts' atoms were a mean 56% off those measured for the same bonds at surfaces, at interfaces and in films, mostly too large at charged defects and too small at neutral ones, and its shifts of guests were 89% off. That of Si–H in silicon had the wrong sign, and no metal's line was checked."], "members": [{"member": "F_i–H_i(0)", "note": "The O is on or near a site of its own, 1.0 Å from the nearest part of the defect, and has 1 H at 0.97 Å, 3 Hf at 2.19 to 2.35 Å, 1 F at 2.24 Å and 2 O at 2.50 to 2.68 Å. A list of an atom's neighbours stops at twelve or fourteen, and may skip mere contacts, so more atoms can lie within its range of lengths.", "r²SCAN": 1.92, "HSE06": 1.94, "PBEsol": 1.76}, {"member": "H_i–H_i(0)", "note": "The O is on or near a site of its own, 1.9 Å from the nearest part of the defect, and has 3 Hf at 2.03 to 2.17 Å. It was chosen for its initial-state shift.", "r²SCAN": -0.15, "HSE06": -0.14, "PBEsol": -0.13}, {"member": "H_i–N_i(+2)", "note": "The O is on or near a site of its own, 1.4 Å from the nearest part of the defect, and has 1 N at 1.44 Å and 3 Hf at 2.21 to 2.39 Å.", "r²SCAN": 3.29, "HSE06": 3.41, "PBEsol": 3.15}, {"member": "H_i–N_i(0)", "note": "The O is on or near a site of its own, 1.5 Å from the nearest part of the defect, and has 1 N at 1.49 Å and 3 Hf at 2.18 to 2.21 Å.", "r²SCAN": 2.2, "HSE06": 2.25, "PBEsol": 2.18}], "agreement": {"margin": 0.1, "all methods": {"on_each_member's_sign": {"agree": 4, "disagree": 0}, "on_each_pair's_order": {"agree": 6, "disagree": 0}}, "HSE06 against r²SCAN": {"on_each_member's_sign": {"agree": 4, "disagree": 0}, "on_each_pair's_order": {"agree": 6, "disagree": 0}, "mean_difference": 0.05, "mean_absolute_difference_as_percent_of_the_mean_size": 2.6, "mean_absolute_difference_in_changes_between_members_as_percent_of_their_mean_size": 3.4}, "PBEsol against r²SCAN": {"on_each_member's_sign": {"agree": 4, "disagree": 0}, "on_each_pair's_order": {"agree": 6, "disagree": 0}, "mean_difference": -0.075, "mean_absolute_difference_as_percent_of_the_mean_size": 4.5, "mean_absolute_difference_in_changes_between_members_as_percent_of_their_mean_size": 6.2}}}]}